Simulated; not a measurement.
{"formula": "YAu5", "space_group": "F-43m", "property": "orbital make-up of the electronic states", "method": {"name": "r²SCAN, with Löwdin's projections of the states", "program": "our DFT code", "known_error": "In our tests on 61 crystals, our DFT code and VASP agreed within 0.05 eV on a centre and 1 point on a share nine times in ten, but another choice of orbitals often changes a share by 10 to 60% of itself, and typically moves a centre by 0.1 eV, or by 0.3 for an early metal's d and 0.7 for a metal's p."}, "notes": ["Our DFT code projects the states on free atoms' orbitals, made orthogonal by Löwdin's method, and our own script averages over energy, so counts and shares are approximate.", "A shell's centre is the mean energy of the middle 80% of its filled states, over all its element's atoms, and its marks are the means around their 10% and 90% points. Its count includes its share of the bonds, so a formally empty shell has one too.", "Energies are from the Fermi level, and states are counted down to −12 eV, or −17 for Y 4d. A shell may have gaps between its marks, so its centre is a mean and needn't be a level. Weight in a distant band can pull a mark far out, and the centre too.", "Densities of states are of both spins, and are converged to about 5%, except beside narrow peaks and in dips. Those at the Fermi level are averaged over about 0.1 eV, so beside a steep edge they take in its tail.", "The d shell of Y is wide enough to take in part of the neighbours' states, so its weight in the filled states and at the Fermi level can be too high.", "These states are calculated without spin–orbit coupling, which would split Au 5d."], "caution": "Some of these results are doubtful; see the notes after them.", "structure": {"cell": {"a": 7.757}, "sites": [["Y", "4a", 0, 0, 0], ["Au", "4c", 0.25, 0.25, 0.25], ["Au", "16e", 0.6247, 0.6247, 0.6247]], "relaxed_in": "r²SCAN", "starting_structure": "a guess, made by putting other elements into a known structure and scaling its cell"}, "values": {"filled_shells": {"Y 4d": {"electrons_per_atom": 2.1, "centre_eV": -3.26, "lower_mark_eV": -6.7, "upper_mark_eV": -0.2}, "Au 5d": {"electrons_per_atom": 9.7, "centre_eV": -4.75, "lower_mark_eV": -6.7, "upper_mark_eV": -3.0}}, "states_at_the_fermi_level_per_eV_per_atom": 0.49, "mean_states_per_eV_per_atom_in_ranges_from_the_fermi_level": {"−1.5 to 0 eV": 0.27, "−0.3 to 0 eV": 0.51, "0 to 0.3 eV": 0.51, "0 to 1.5 eV": 0.28}, "shares_at_the_fermi_level_percent": {"Y 4d": 35, "Au 5d": 20, "the rest": 44}, "states_at_the_fermi_level_per_eV_per_atom_of_its_element": {"Y 4d": 1.05, "Au 5d": 0.12}}, "ground_state": {"method": "r²SCAN", "program": "our DFT code", "energy_above_hull_meV_per_atom": 50, "magnetic_order": "none"}, "notes_on_the_results": {"notes": ["Within 1.5 eV of the Fermi level the density of states, per eV and atom and averaged over about 0.1 eV, is highest (0.55) at −0.20 eV. It stays above half of that from −0.58 to +0.58 eV. Within 1.5 eV of the Fermi level it is lowest (0.057) at +1.05 eV.", "The rest of the states lies in shells that aren't named, such as most elements' outer s, or in no orbital, as between the atoms. At the Fermi level it is so large that the named shells are a poor description. Most metals' empty p shells aren't projected on, so their neighbours' counts and shares take in part of that weight."]}, "run_times": {"this_property": ["Our DFT code, r²SCAN single point with density of states (6 atoms, 8×8×8 k-mesh, 15×15×15 k-mesh for the density of states): 33 s on 4 vCPUs (AMD EPYC)."]}}